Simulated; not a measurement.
{"material": "P6₃/mmc Mg(10-11) on I4/mmm Tb₂O₂Te(102)", "family": "metals on semiconductors and insulators", "design": {"substrate": "Tb2O2Te", "film": "Mg", "fit": 1}, "method": "One abrupt interface between two stoichiometric slabs in vacuum, at 0 K, with the film strained to the substrate. Each crystal was relaxed beforehand in r²SCAN+rVV10 in VASP. The learned potential PET-MAD ranked its faces and endings, and with D3 chose the arrangement, and but for a ferromagnet set the film's thinning and inner displacements and each slab's far face, which DFT holds as they are. r²SCAN+rVV10 in our DFT code (PAW, 480 eV, dipole correction) relaxed up to 6 Å on each side of the interface, and the same atoms of each slab alone, for up to three pairs of endings. The values are those of the pair with the highest work of separation less what its two cuts cost in the potential. Band edges are those of the unstrained bulk crystals in HSE06, plus any spin–orbit shift from r²SCAN in VASP, lined up by the atoms' potentials in each slab's middle, and followed to the interface along any field there.", "check_against_measurements": {"summary": "The barriers were compared with published measurements on 249 pairs, whatever face was measured and with a pair's two barriers related by its measured gap, and were 0.45 eV off for electrons and 0.53 for holes (root mean square), with the largest misses on wide gaps. Their differences between two substrates under one metal beat predicting none, though for electrons only narrowly without the gaps of over 5 eV, but those between two metals on one substrate didn't: they were 0.44 eV off against 0.38, though 70% of those measured at 0.2 eV or more had the right sign. The works were compared with those of 62 pairs, mostly from liquid drops on ceramics or glass and then raised by 28% (the median by which the solid metals' calculated surface energies exceed their liquids' measured surface tensions), and were 0.76 J/m² too high on average, most of all on nitrides, SiC and diamond, and their differences were worse than predicting none (1.04 against 0.54 J/m²). The dipole is unchecked. Where two metals' barriers were calculated to differ by 0.65 eV or more, the measured difference was typically a third of that, so a ranking of metals is the calculation's, and may not hold in real contacts. The 25 electron barriers that were calculated at 0.6 eV or less, with 1.5 eV or more for holes, were 0.5 eV too low on average. About a fifth of the library was added after this comparison: most of its magnets, ordered alloys and semimetals, every crystal of over 24 atoms, and those with Pr, Nd or a noble gas. Eleven electron barriers with those metals, seven of them Cr's, were then 0.77 eV off, or 0.43 without Cr on BN, which was 2.2 eV too low. Three more were stopped unfinished.", "properties": {"electron barrier": {"bar": "missed, with an error in a change of substrate of 0.63 eV, against a bar of 0.40 and 1.31 for predicting no change", "least_change_taken_as_resolved": "0.65 eV"}, "hole barrier": {"bar": "missed, with an error in a change of substrate of 0.80 eV, against a bar of 0.40 and 1.71 for predicting no change", "least_change_taken_as_resolved": "0.8 eV"}}, "failed": {"a barrier's change between two metals on one substrate": "an error of 0.44 eV, against a bar of 0.40 and 0.38 for predicting no change", "work of separation": "an error in a change of 1.04 J/m², against a bar of 0.45 and 0.54 for predicting no change"}}, "warnings": ["The 4f electrons of Tb are held in the core, as for a trivalent atom.", "Nothing tests whether the two crystals would react, or whether this interface could be grown. Other faces, endings or oxygen contents can give very different values."], "caution": "Some of these results are doubtful; see the notes after them.", "substrate": {"formula": "Tb2O2Te", "space_group": "I4/mmm", "lattice_lengths_A": [3.917, 3.917, 12.436], "face": "(102)", "cells_in_the_ending": 1, "outer_planes_before_relaxing": "Tb, O₂Te at 0.6 Å, Tb at 1.2 Å, Tb at 1.7 Å", "hse06_gap_eV": 1.76, "spin_orbit_coupling_included": true, "bare_ionisation_energy_eV": 3.9, "bare_electron_affinity_eV": 2.13}, "film": {"formula": "Mg", "space_group": "P6_3/mmc", "lattice_lengths_A": [3.142, 3.142, 5.236], "face": "(10-11)", "cells_in_the_ending": 1, "outer_planes_before_relaxing": "Mg, Mg at 0.4 Å, Mg at 2.4 Å, Mg at 2.8 Å", "bare_work_function_eV": 3.87}, "fit": "6 cells of Mg(10-11) on 2 of Tb₂O₂Te(102), with [01-1-1] along [010], in 115.1 Å² and 200 atoms; the film is strained by +4.3% and −0.7% in the plane and −1.3% along its normal", "values": {"electron_barrier_eV": 0.2, "hole_barrier_eV": 1.56, "work_of_separation_J_per_m2": 0.81, "shortest_distance_across_A": 1.99, "interface_dipole_eV": 1.54}, "standard_errors": {}, "definitions": {"electron_barrier_eV": "The substrate's conduction edge less the Fermi level.", "hole_barrier_eV": "The Fermi level less the substrate's valence edge.", "work_of_separation_J_per_m2": "The energy to part the interface into two relaxed slabs, with the film still strained.", "shortest_distance_across_A": "The shortest distance between an atom of the substrate and one of the film.", "interface_dipole_eV": "How far joining raises the film's levels against the substrate's, from where a common vacuum level puts them."}, "search": ["the learned potential PET-MAD, with D3's dispersion, relaxed 32 placings, and has a work of separation of 0.93 J/m² for this one", "Tb₂O₂Te ends, before relaxing and in one cell of its face, in Tb, O₂Te at 0.6 Å, Tb at 1.2 Å, Tb at 1.7 Å", "Mg ends, before relaxing and in one cell of its face, in Mg, Mg at 0.4 Å, Mg at 2.4 Å, Mg at 2.8 Å", "the potential has no spin, and was given Y in place of Tb"], "other_endings": [], "bonding": "shortest distance across 1.99 Å (Mg–O, the film's atom first); contacts within 1.17 times their covalent radii and 0.7 Å of both atoms' shortest: Mg–O 3.5 per nm² at 1.99–2.07 Å, Mg–Te 1.7 per nm² at 2.87–3.15 Å, Mg–Tb 8.7 per nm² at 3.13–3.87 Å", "structure": {"cell_A": [[-7.834, 0.0, 0.0], [-3.917, -14.698, 0.0], [0.0, 0.0, 48.0]], "symbols": "Tb O O Te Tb Tb O O Te Tb Tb O O Te Tb Tb O O Te Tb Tb O O Te Tb Tb O O Te Tb Tb O O Te Tb Tb O O Te Tb Tb O O Te Tb Tb O O Te Tb Tb O O Te Tb Tb O O Te Tb Tb O O Te Tb Tb O O Te Tb Tb O O Te Tb Tb O O Te Tb Tb O O Te Tb Tb O O Te Tb Tb O O Te Tb Tb O O Te Tb Tb O O Te Tb Tb O O Te Tb Tb O O Te Tb Tb O O Te Tb Tb O O Te Tb Tb O O Te Tb Tb O O Te Tb Tb O O Te Tb Mg Mg Mg Mg Mg Mg Mg Mg Mg Mg Mg Mg Mg Mg Mg Mg Mg Mg Mg Mg Mg Mg Mg Mg Mg Mg Mg Mg Mg Mg Mg Mg Mg Mg Mg Mg Mg Mg Mg Mg Mg Mg Mg Mg Mg Mg Mg Mg Mg Mg Mg Mg Mg Mg Mg Mg Mg Mg Mg Mg", "substrate_atoms": 140, "positions_from_the_learned_potential_A": [[-3.92, -6.1, 6.99], [-5.87, -12.29, 7.44], [-5.88, -5.17, 7.24], [-5.88, -8.63, 7.35], [-7.83, -11.38, 7.98], [-5.87, -14.19, 8.62], [-7.83, -5.87, 9.07], [-7.83, -13.25, 9.1], [-7.84, -2.14, 8.99], [-5.88, -4.9, 9.51], [-3.92, -7.85, 10.14], [-5.88, -14.2, 10.78], [-5.88, -6.88, 10.68], [-5.87, -10.57, 10.68], [-7.84, -13.31, 11.36], [-5.88, -1.53, 11.75], [-7.83, -7.93, 12.34], [-7.83, -0.58, 12.34], [-7.83, -4.26, 12.34], [-5.88, -7.01, 12.92], [-3.92, -9.9, 13.41], [-5.88, -1.63, 13.99], [-5.88, -8.98, 13.99], [-5.88, -12.65, 13.99], [-7.83, -0.7, 14.58], [-5.88, -3.6, 15.07], [-7.83, -10.02, 15.65], [-7.83, -2.67, 15.65], [-7.83, -6.35, 15.65], [-5.88, -9.09, 16.24], [-3.92, -11.99, 16.72], [-5.88, -3.72, 17.31], [-5.88, -11.06, 17.31], [-5.88, -0.04, 17.31], [-7.83, -2.79, 17.89], [-5.88, -5.69, 18.38], [-7.83, -12.11, 18.97], [-7.83, -4.76, 18.97], [-7.83, -8.43, 18.97], [-5.88, -11.18, 19.55], [-3.92, -14.08, 20.04], [-5.88, -5.8, 20.62], [-5.88, -13.15, 20.62], [-5.88, -2.13, 20.62], [-7.83, -4.88, 21.21], [-5.88, -7.78, 21.7], [-7.83, -14.2, 22.28], [-7.83, -6.85, 22.28], [-7.83, -10.52, 22.28], [-5.88, -13.27, 22.86], [-3.92, -1.47, 23.35], [-5.88, -7.89, 23.94], [-5.88, -0.54, 23.94], [-5.88, -4.22, 23.94], [-7.83, -6.97, 24.49], [-5.87, -9.85, 24.98], [-7.86, -1.6, 25.58], [-7.81, -8.93, 25.6], [-7.8, -12.6, 25.63], [-5.9, -0.66, 26.12], [-3.93, -3.57, 26.52], [-5.84, -9.97, 27.24], [-5.93, -2.69, 27.07], [-5.94, -6.34, 27.2], [-7.77, -9.04, 27.83], [-5.8, -11.92, 28.23], [-3.99, -3.68, 28.76], [-7.74, -11.08, 28.93], [-3.98, -0.0, 28.77], [-5.94, -2.66, 29.2], [-7.83, -6.1, 6.99], [-9.79, -12.29, 7.44], [-1.96, -5.17, 7.24], [-9.8, -8.63, 7.35], [-3.92, -11.38, 7.98], [-9.79, -14.19, 8.62], [-3.92, -5.87, 9.07], [-3.92, -13.25, 9.1], [-3.93, -2.14, 8.99], [-1.96, -4.9, 9.51], [-7.84, -7.85, 10.14], [-9.79, -14.2, 10.78], [-1.96, -6.88, 10.68], [-9.79, -10.57, 10.68], [-3.92, -13.31, 11.36], [-1.96, -1.53, 11.75], [-3.92, -7.93, 12.34], [-3.92, -0.58, 12.34], [-3.92, -4.26, 12.34], [-1.96, -7.01, 12.92], [-7.83, -9.9, 13.41], [-1.96, -1.63, 13.99], [-9.79, -8.98, 13.99], [-9.79, -12.65, 13.99], [-3.92, -0.7, 14.58], [-1.96, -3.6, 15.07], [-3.92, -10.02, 15.65], [-3.92, -2.67, 15.65], [-3.92, -6.35, 15.65], [-9.79, -9.09, 16.24], [-7.83, -11.99, 16.72], [-1.96, -3.72, 17.31], [-9.79, -11.06, 17.31], [-1.96, -0.04, 17.31], [-3.92, -2.79, 17.89], [-1.96, -5.69, 18.38], [-3.92, -12.11, 18.97], [-3.92, -4.76, 18.97], [-3.92, -8.43, 18.97], [-9.79, -11.18, 19.55], [-7.83, -14.08, 20.04], [-1.96, -5.8, 20.62], [-9.79, -13.15, 20.62], [-1.96, -2.13, 20.62], [-3.92, -4.88, 21.21], [-9.79, -7.78, 21.7], [-3.92, -14.2, 22.28], [-3.92, -6.85, 22.28], [-3.92, -10.52, 22.28], [-9.79, -13.27, 22.86], [-7.83, -1.47, 23.35], [-9.79, -7.89, 23.94], [-1.96, -0.54, 23.94], [-1.96, -4.22, 23.94], [-3.92, -6.98, 24.49], [-9.76, -9.84, 24.99], [-3.92, -1.59, 25.57], [-3.9, -8.95, 25.58], [-3.88, -12.64, 25.67], [-1.97, -0.67, 26.15], [-7.89, -3.61, 26.57], [-9.74, -9.95, 27.28], [-1.98, -2.67, 27.2], [-2.0, -6.36, 27.32], [-3.89, -9.03, 27.79], [-9.72, -11.88, 28.28], [-7.87, -3.75, 28.92], [-3.86, -11.01, 28.89], [-0.07, -0.07, 29.05], [-2.02, -2.81, 29.37], [-6.64, -2.88, 41.01], [-1.5, -4.83, 40.67], [-6.79, -4.94, 38.67], [-5.5, -1.99, 38.24], [-8.87, -4.54, 36.27], [-5.61, -4.05, 35.87], [-8.91, -6.69, 34.0], [-7.98, -3.94, 33.1], [-5.09, -3.82, 32.01], [-7.8, -5.56, 29.83], [-4.68, -5.33, 41.01], [-7.37, -7.28, 40.67], [-4.84, -7.39, 38.67], [-3.54, -4.44, 38.24], [-6.91, -6.99, 36.27], [-3.65, -6.5, 35.87], [-6.98, -9.11, 33.74], [-5.78, -6.23, 33.53], [-4.15, -5.59, 29.31], [-5.73, -7.97, 30.96], [-2.72, -7.78, 41.01], [-5.41, -9.73, 40.67], [-2.88, -9.84, 38.67], [-9.42, -6.89, 38.24], [-4.95, -9.44, 36.27], [-9.53, -8.95, 35.87], [-5.0, -11.44, 33.77], [-3.73, -8.53, 33.35], [-8.93, -8.31, 31.35], [-3.96, -10.7, 30.87], [-8.59, -10.23, 41.01], [-3.46, -12.18, 40.67], [-8.75, -12.29, 38.67], [-7.46, -9.34, 38.24], [-10.83, -11.89, 36.27], [-7.57, -11.4, 35.87], [-11.0, -13.9, 34.03], [-9.63, -10.88, 33.34], [-7.49, -11.06, 30.95], [-9.95, -13.2, 31.39], [-6.64, -12.68, 41.01], [-9.33, -14.63, 40.67], [-2.88, -0.04, 38.67], [-5.5, -11.79, 38.24], [-8.87, -14.34, 36.27], [-5.61, -13.85, 35.87], [-5.06, -1.64, 34.13], [-7.7, -13.33, 33.51], [-5.34, -13.57, 31.53], [-4.06, -0.85, 31.49], [-0.76, -0.43, 41.01], [-3.46, -2.38, 40.67], [-0.92, -2.49, 38.67], [-11.38, -14.24, 38.24], [-2.99, -2.09, 36.27], [-7.57, -1.6, 35.87], [-3.07, -4.1, 34.12], [-1.89, -1.27, 33.49], [-7.18, -1.32, 31.95], [-2.82, -5.88, 31.8]], "relaxed_positions_A": [[-3.92, -6.1, 6.99], [-5.87, -12.29, 7.44], [-5.88, -5.17, 7.24], [-5.88, -8.63, 7.35], [-7.83, -11.38, 7.98], [-5.87, -14.19, 8.62], [-7.83, -5.87, 9.07], [-7.83, -13.25, 9.1], [-7.84, -2.14, 8.99], [-5.88, -4.9, 9.51], [-3.92, -7.85, 10.14], [-5.88, -14.2, 10.78], [-5.88, -6.88, 10.68], [-5.87, -10.57, 10.68], [-7.84, -13.31, 11.36], [-5.88, -1.53, 11.75], [-7.83, -7.93, 12.34], [-7.83, -0.58, 12.34], [-7.83, -4.26, 12.34], [-5.88, -7.01, 12.92], [-3.92, -9.9, 13.41], [-5.88, -1.63, 13.99], [-5.88, -8.98, 13.99], [-5.88, -12.65, 13.99], [-7.83, -0.7, 14.58], [-5.88, -3.6, 15.07], [-7.83, -10.02, 15.65], [-7.83, -2.67, 15.65], [-7.83, -6.35, 15.65], [-5.88, -9.09, 16.24], [-3.92, -11.99, 16.72], [-5.88, -3.72, 17.31], [-5.88, -11.06, 17.31], [-5.88, -0.04, 17.31], [-7.83, -2.79, 17.89], [-5.88, -5.69, 18.38], [-7.83, -12.11, 18.97], [-7.83, -4.76, 18.97], [-7.83, -8.43, 18.97], [-5.88, -11.18, 19.55], [-3.92, -14.08, 20.04], [-5.88, -5.8, 20.62], [-5.88, -13.15, 20.62], [-5.88, -2.13, 20.62], [-7.83, -4.88, 21.21], [-5.88, -7.78, 21.7], [-7.83, -14.2, 22.28], [-7.83, -6.85, 22.28], [-7.83, -10.52, 22.28], [-5.88, -13.27, 22.86], [-3.92, -1.47, 23.35], [-5.88, -7.89, 23.94], [-5.88, -0.54, 23.94], [-5.88, -4.22, 23.94], [-7.83, -6.96, 24.53], [-5.87, -9.85, 25.02], [-7.86, -1.61, 25.58], [-7.81, -8.93, 25.63], [-7.77, -12.59, 25.62], [-5.9, -0.67, 26.16], [-3.93, -3.59, 26.56], [-5.84, -9.97, 27.28], [-5.92, -2.69, 27.09], [-5.93, -6.34, 27.2], [-7.77, -9.02, 27.9], [-5.8, -11.94, 28.3], [-3.99, -3.69, 28.8], [-7.74, -11.06, 28.99], [-3.97, -0.01, 28.78], [-5.93, -2.65, 29.26], [-7.83, -6.1, 6.99], [-9.79, -12.29, 7.44], [-1.96, -5.17, 7.24], [-9.8, -8.63, 7.35], [-3.92, -11.38, 7.98], [-9.79, -14.19, 8.62], [-3.92, -5.87, 9.07], [-3.92, -13.25, 9.1], [-3.93, -2.14, 8.99], [-1.96, -4.9, 9.51], [-7.84, -7.85, 10.14], [-9.79, -14.2, 10.78], [-1.96, -6.88, 10.68], [-9.79, -10.57, 10.68], [-3.92, -13.31, 11.36], [-1.96, -1.53, 11.75], [-3.92, -7.93, 12.34], [-3.92, -0.58, 12.34], [-3.92, -4.26, 12.34], [-1.96, -7.01, 12.92], [-7.83, -9.9, 13.41], [-1.96, -1.63, 13.99], [-9.79, -8.98, 13.99], [-9.79, -12.65, 13.99], [-3.92, -0.7, 14.58], [-1.96, -3.6, 15.07], [-3.92, -10.02, 15.65], [-3.92, -2.67, 15.65], [-3.92, -6.35, 15.65], [-9.79, -9.09, 16.24], [-7.83, -11.99, 16.72], [-1.96, -3.72, 17.31], [-9.79, -11.06, 17.31], [-1.96, -0.04, 17.31], [-3.92, -2.79, 17.89], [-1.96, -5.69, 18.38], [-3.92, -12.11, 18.97], [-3.92, -4.76, 18.97], [-3.92, -8.43, 18.97], [-9.79, -11.18, 19.55], [-7.83, -14.08, 20.04], [-1.96, -5.8, 20.62], [-9.79, -13.15, 20.62], [-1.96, -2.13, 20.62], [-3.92, -4.88, 21.21], [-9.79, -7.78, 21.7], [-3.92, -14.2, 22.28], [-3.92, -6.85, 22.28], [-3.92, -10.52, 22.28], [-9.79, -13.27, 22.86], [-7.83, -1.47, 23.35], [-9.79, -7.89, 23.94], [-1.96, -0.54, 23.94], [-1.96, -4.22, 23.94], [-3.91, -6.97, 24.53], [-9.76, -9.85, 25.04], [-3.92, -1.59, 25.57], [-3.9, -8.96, 25.6], [-3.85, -12.62, 25.67], [-1.97, -0.68, 26.19], [-7.9, -3.63, 26.64], [-9.73, -9.94, 27.33], [-1.98, -2.67, 27.24], [-2.0, -6.34, 27.25], [-3.89, -9.01, 27.84], [-9.73, -11.9, 28.35], [-7.87, -3.73, 28.96], [-3.87, -10.99, 28.94], [-0.08, -0.06, 28.99], [-2.03, -2.81, 29.45], [-6.68, -2.88, 41.18], [-1.54, -4.83, 40.84], [-6.84, -4.94, 38.84], [-5.54, -1.99, 38.41], [-8.91, -4.54, 36.44], [-5.66, -4.06, 36.04], [-8.96, -6.71, 34.1], [-7.97, -3.89, 33.28], [-5.11, -3.84, 32.04], [-7.76, -5.41, 30.17], [-4.72, -5.33, 41.18], [-7.42, -7.28, 40.84], [-4.88, -7.39, 38.84], [-3.59, -4.44, 38.41], [-6.95, -6.99, 36.44], [-3.7, -6.51, 36.04], [-6.99, -9.1, 33.79], [-5.81, -6.21, 33.63], [-4.11, -5.6, 29.34], [-5.73, -7.9, 30.99], [-2.76, -7.78, 41.18], [-5.46, -9.73, 40.84], [-2.92, -9.84, 38.84], [-9.46, -6.89, 38.41], [-4.99, -9.44, 36.44], [-9.57, -8.96, 36.04], [-5.01, -11.41, 33.86], [-3.73, -8.47, 33.43], [-8.95, -8.28, 31.36], [-3.95, -10.63, 30.93], [-8.64, -10.23, 41.18], [-3.5, -12.18, 40.84], [-8.8, -12.29, 38.84], [-7.5, -9.34, 38.41], [-10.87, -11.89, 36.44], [-7.62, -11.4, 36.04], [-11.04, -13.89, 34.12], [-9.63, -10.84, 33.46], [-7.48, -11.04, 31.03], [-9.98, -13.14, 31.5], [-6.68, -12.68, 41.18], [-9.38, -14.63, 40.84], [-2.92, -0.04, 38.84], [-5.54, -11.79, 38.41], [-8.91, -14.34, 36.44], [-5.66, -13.85, 36.04], [-5.11, -1.66, 34.2], [-7.72, -13.31, 33.62], [-5.34, -13.56, 31.57], [-4.09, -0.81, 31.53], [-0.8, -0.43, 41.18], [-3.5, -2.39, 40.84], [-0.96, -2.49, 38.84], [-11.42, -14.24, 38.41], [-3.04, -2.09, 36.44], [-7.62, -1.61, 36.04], [-3.11, -4.12, 34.19], [-1.92, -1.25, 33.59], [-7.21, -1.27, 31.96], [-2.72, -5.8, 31.81]], "largest_force_eV_per_A": 0.039}, "notes_on_the_results": {"known_limit": "The crystals have begun to react or mix, which the values include, where atoms have lost at least half of their shortest bonds to their own crystal and are bonded to the other: 1 Mg of Mg (from Mg to O). Against measurements of liquid metals on crystals with a gap, this method's works of separation did worse than predicting no change. They are those of ideal, clean faces, and can be many times the measured ones, above all on diamond, SiC and nitrides. Where our DFT code holds a lanthanide's 4f shell in the core, it uses pslibrary's PAW files with an added f projector. That projector was set by agreement with VASP, so a repeat in VASP isn't wholly independent.", "warnings": ["The interface has rearranged, moving an atom of Mg in Mg by 2.8 Å. The work includes that, and another search could end elsewhere."]}, "run_times": ["structure search with the learned potential PET-MAD and D3 (200 atoms): 453 s on 16 vCPUs (AMD EPYC).", "r²SCAN+rVV10 potentials and edges of a bulk crystal in our DFT code (5 atoms): 7 s on 16 vCPUs (AMD EPYC).", "HSE06 band edges of a bulk crystal in our DFT code (5 atoms): 41 s on 16 vCPUs (AMD EPYC).", "r²SCAN+rVV10 relaxation of a slab in our DFT code, 3 runs (60 to 200 atoms): 30 to 782 s each on 16 vCPUs (AMD EPYC).", "r²SCAN+rVV10 single point of a slab in our DFT code, 3 runs (60 to 200 atoms): 33 to 466 s each on 16 vCPUs (AMD EPYC, Intel Xeon)."]}